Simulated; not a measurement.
{"material": "P4₂/mnm FeGa₃(111) on P6₃/mmc BN(0001)", "family": "junctions of semiconductors and insulators", "design": {"substrate": "BN", "film": "FeGa3", "fit": 1}, "method": "One abrupt interface between two stoichiometric slabs in vacuum, at 0 K, with the film strained to the substrate. Indices are on the axes of each space group's standard setting. Each crystal was relaxed beforehand in r²SCAN+rVV10 in VASP. The learned potential PET-MAD ranked its faces and endings, and with D3 chose the arrangement, and but for magnetic metals and some other magnets set the film's thinning and inner displacements and each slab's far face, which DFT holds as they are. r²SCAN+rVV10 in our DFT code (PAW, 480 eV, dipole correction) relaxed up to 6 Å on each side of the interface, and the same atoms of each slab alone, for up to three pairs of endings. The values are those of the pair with the highest work of separation less the cost of its two cuts, which is the potential's less what the bare slabs gain in DFT. Band edges are those of the unstrained bulk crystals in HSE06, plus any spin–orbit shift from r²SCAN in VASP, lined up by the atoms' potentials in each slab's middle, and followed to the interface along any field there.", "check_against_measurements": {"summary": "The valence offsets were compared with published measurements on 103 pairs, whatever face was measured, and the conduction offsets on 40, many of them derived from measured gaps. They were 0.91 and 0.93 eV off (root mean square). Half of the valence offsets were within 0.38 eV, but 19 missed by over 1 eV, and the worst by 3.9 eV. Sorted afterwards, those with a face that is said to be made neutral by a partly filled plane, or with a warning of a field, did no better than predicting no change, and those with a gap of over 6 eV were about 1.2 eV off. The work and the dipole are unchecked. About a fifth of the library was added after this comparison: most of its magnets, ordered alloys and semimetals, every crystal of over 24 atoms, and those with Pr, Nd or a noble gas.", "properties": {"valence offset": {"bar": "missed, with a mean error in a change of 0.92 eV, against a bar of 0.35 and 1.76 for predicting no change", "least_change_taken_as_resolved": "0.95 eV"}, "conduction offset": {"bar": "missed, with a mean error in a change of 0.70 eV, against a bar of 0.35 and 1.42 for predicting no change", "least_change_taken_as_resolved": "0.95 eV"}}}, "warnings": ["Nothing tests how far the two crystals would react in time, or whether this interface could be grown. Other faces, endings or oxygen contents can give very different values."], "caution": "Some of these results are doubtful; see the notes after them.", "substrate": {"formula": "BN", "space_group": "P6_3/mmc", "lattice_lengths_A": [2.502, 2.502, 6.471], "face": "(0001)", "cells_in_the_ending": 1, "outer_planes_before_relaxing": "BN, BN at 3.2 Å", "on_the_relaxed_bare_face": "each element's outermost atom lies at a depth of 0.0 Å for B and 0.0 Å for N", "hse06_gap_eV": 5.52, "r2scan_rvv10_gap_without_spin_orbit_coupling_eV": 4.72, "spin_orbit_coupling_included": false, "bare_ionisation_energy_eV": 6.59, "bare_electron_affinity_eV": 1.07}, "film": {"formula": "FeGa3", "space_group": "P4_2/mnm", "lattice_lengths_A": [6.168, 6.168, 6.461], "face": "(111)", "cells_in_the_ending": 1, "outer_planes_before_relaxing": "Ga₂, FeGa₂ at 0.9 Å, Fe₂Ga₃ at 1.8 Å, Ga at 2.1 Å (the cut goes through a plane of Ga₄, and leaves it partly filled, with Ga₂)", "on_the_relaxed_bare_face": "each element's outermost atom lies at a depth of 0.0 Å for Ga and 1.1 Å for Fe", "note": "The lattice lengths are the unstrained crystal's, and the bare levels the strained film's.", "hse06_gap_eV": 0.92, "r2scan_rvv10_gap_without_spin_orbit_coupling_eV": 0.58, "spin_orbit_coupling_included": true, "bare_ionisation_energy_eV": 4.79, "bare_electron_affinity_eV": 3.87}, "fit": "1 cell of FeGa₃(111) on 13 of BN(0001), with [10-1] along [7-5-20], in 70.5 Å² and 268 atoms; the film is strained by +3.4% and +0.2% in the plane and −0.9% along its normal", "values": {"valence_offset_eV": 2.29, "conduction_offset_eV": -2.3, "work_of_separation_J_per_m2": 0.31, "shortest_distance_across_A": 2.95, "interface_dipole_eV": 0.5, "alignment": "straddling (type I), with the lower conduction edge in FeGa₃ and the higher valence edge in FeGa₃"}, "standard_errors": {"work_of_separation_J_per_m2": 0.01, "valence_offset_eV": 0.27, "conduction_offset_eV": 0.27, "interface_dipole_eV": 0.25, "shortest_distance_across_A": 0.2}, "definitions": {"valence_offset_eV": "The film's valence edge less the substrate's.", "conduction_offset_eV": "The film's conduction edge less the substrate's.", "work_of_separation_J_per_m2": "The energy to part the interface into two relaxed slabs, with the film still strained.", "shortest_distance_across_A": "The shortest distance between an atom of the substrate and one of the film.", "interface_dipole_eV": "How far joining raises the film's levels against the substrate's, from where a common vacuum level puts them.", "standard_errors": "Rough allowances for tied endings, a field in a slab, charge in r²SCAN's bands or a semimetal's gap on the k-mesh. They aren't statistical, and leave out the method's own error."}, "search": ["the learned potential PET-MAD, with D3's dispersion, relaxed 64 placings of 2 pairs of endings, and has a work of separation of 0.25 J/m² for this one", "BN ends, before relaxing and in one cell of its face, in BN, BN at 3.2 Å", "FeGa₃ ends, before relaxing and in one cell of its face, in Ga₂, FeGa₂ at 0.9 Å, Fe₂Ga₃ at 1.8 Å, Ga at 2.1 Å (the cut goes through a plane of Ga₄, and leaves it partly filled, with Ga₂)"], "other_endings": ["in the same DFT with FeGa₃ ending in Ga₂, FeGa₂ at 1.1 Å, Fe₂Ga₃ at 1.9 Å, Ga at 2.2 Å (the cut goes through a plane of Ga₃, and leaves it partly filled, with Ga₂), which ranks 0.02 J/m² behind: valence offset +2.84 eV, conduction offset −1.76 eV, dipole +0.99 eV and work of separation 0.33 J/m², with a bare ionisation energy of 4.74 eV for FeGa₃ and Ga–N nearest across (its joined cell's furthest atom, of Ga, moved 1.16 Å; less sure, for a field in a slab, next to no gap in the joined cell, states deep in a bare slab's gap and a rearranged bare slab)", "another pair of endings ties with the first, in this ranking or in the potential's alone, so its values could have come first"], "bonding": "shortest distance across 2.95 Å (Ga–N, the film's atom first); contacts within 1.17 times their covalent radii and 0.7 Å of both atoms' shortest: none", "structure": {"cell_A": [[-2.502, 8.668, 0.0], [-6.256, -6.501, 0.0], [0.0, 0.0, 57.6]], "symbols": "B N B N B N B N B N B N B N B N B N B N B N B N B N B N B N B N B N B N B N B N B N B N B N B N B N B N B N B N B N B N B N B N B N B N B N B N B N B N B N B N B N B N B N B N B N B N B N B N B N B N B N B N B N B N B N B N B N B N B N B N B N B N B N B N B N B N B N B N B N B N B N B N B N B N B N B N B N B N Ga Ga Ga Ga Fe Ga Fe Fe Ga Ga Ga Fe Ga Ga Ga Ga Ga Ga Ga Ga Fe Ga Fe Fe Ga Ga Ga Fe Ga Ga Ga Ga Ga Ga Ga Ga Fe Ga Fe Fe Ga Ga Ga Fe Ga Ga Ga Ga Ga Ga Ga Ga Fe Ga Fe Fe Ga Ga Ga Fe Ga Ga Ga Ga Ga Ga Ga Ga Fe Ga Fe Fe Ga Ga Ga Fe Ga Ga Ga Ga Ga Ga Ga Ga Fe Ga Fe Fe Ga Ga Ga Fe Ga Ga Ga Ga Ga Ga Ga Ga Fe Ga Fe Fe Ga Ga Ga Fe Ga Ga Ga Ga", "substrate_atoms": 156, "positions_from_the_learned_potential_A": [[-4.99, -2.89, 6.59], [-3.74, -3.61, 6.59], [-3.76, -3.62, 9.92], [-5.01, -2.9, 9.92], [-5.0, -2.89, 13.28], [-3.75, -3.61, 13.28], [-3.75, -3.61, 16.52], [-5.0, -2.89, 16.52], [-4.95, -2.87, 19.86], [-3.7, -3.59, 19.85], [-3.58, -3.57, 23.19], [-4.82, -2.85, 23.1], [-6.24, -0.72, 6.59], [-4.99, -1.44, 6.59], [-5.01, -1.45, 9.92], [-6.27, -0.73, 9.92], [-6.26, -0.72, 13.28], [-5.0, -1.44, 13.28], [-5.0, -1.44, 16.52], [-6.26, -0.72, 16.52], [-6.19, -0.7, 19.85], [-4.94, -1.42, 19.85], [-4.83, -1.4, 23.18], [-6.08, -0.68, 23.23], [-7.49, 1.44, 6.59], [-6.24, 0.72, 6.59], [-6.27, 0.71, 9.92], [-7.52, 1.44, 9.92], [-7.51, 1.44, 13.28], [-6.26, 0.72, 13.28], [-6.26, 0.72, 16.52], [-7.51, 1.44, 16.52], [-7.45, 1.46, 19.86], [-6.2, 0.74, 19.86], [-6.08, 0.76, 23.26], [-7.33, 1.49, 23.24], [-3.74, -0.72, 6.59], [-2.49, -1.44, 6.59], [-2.51, -1.45, 9.92], [-3.76, -0.73, 9.92], [-3.75, -0.72, 13.28], [-2.5, -1.44, 13.28], [-2.5, -1.44, 16.52], [-3.75, -0.72, 16.52], [-3.69, -0.71, 19.85], [-2.44, -1.43, 19.86], [-2.32, -1.39, 23.24], [-3.58, -0.69, 23.25], [-4.99, 1.44, 6.59], [-3.74, 0.72, 6.59], [-3.76, 0.71, 9.92], [-5.01, 1.44, 9.92], [-5.0, 1.44, 13.28], [-3.75, 0.72, 13.28], [-3.75, 0.72, 16.52], [-5.0, 1.44, 16.52], [-4.94, 1.46, 19.86], [-3.69, 0.73, 19.86], [-3.58, 0.76, 23.29], [-4.83, 1.49, 23.29], [-6.24, 3.61, 6.59], [-4.99, 2.89, 6.59], [-5.01, 2.88, 9.92], [-6.27, 3.6, 9.92], [-6.26, 3.61, 13.28], [-5.0, 2.89, 13.28], [-5.0, 2.89, 16.52], [-6.26, 3.61, 16.52], [-6.19, 3.63, 19.86], [-4.94, 2.91, 19.86], [-4.83, 2.93, 23.29], [-6.09, 3.65, 23.23], [-2.49, 1.44, 6.59], [-1.23, 0.72, 6.59], [-1.26, 0.71, 9.92], [-2.51, 1.44, 9.92], [-2.5, 1.44, 13.28], [-1.25, 0.72, 13.28], [-1.25, 0.72, 16.52], [-2.5, 1.44, 16.52], [-2.44, 1.46, 19.86], [-1.19, 0.74, 19.86], [-1.08, 0.76, 23.25], [-2.33, 1.49, 23.28], [-3.74, 3.61, 6.59], [-2.49, 2.89, 6.59], [-2.51, 2.88, 9.92], [-3.76, 3.6, 9.92], [-3.75, 3.61, 13.28], [-2.5, 2.89, 13.28], [-2.5, 2.89, 16.52], [-3.75, 3.61, 16.52], [-3.69, 3.63, 19.86], [-2.44, 2.9, 19.87], [-2.33, 2.93, 23.27], [-3.58, 3.65, 23.28], [-4.99, 5.78, 6.59], [-3.74, 5.06, 6.59], [-3.76, 5.05, 9.92], [-5.01, 5.77, 9.92], [-5.0, 5.78, 13.28], [-3.75, 5.06, 13.28], [-3.75, 5.06, 16.52], [-5.0, 5.78, 16.52], [-4.94, 5.8, 19.86], [-3.68, 5.07, 19.86], [-3.58, 5.1, 23.26], [-4.83, 5.83, 23.24], [-6.24, -5.06, 6.59], [-7.49, 2.89, 6.59], [-7.52, 2.88, 9.92], [-6.27, -5.07, 9.92], [-6.26, -5.06, 13.28], [-7.51, 2.89, 13.28], [-7.51, 2.89, 16.52], [-6.26, -5.06, 16.52], [-6.19, -5.04, 19.86], [-7.44, 2.91, 19.86], [-7.33, 2.93, 23.22], [-6.08, -5.02, 23.2], [-1.23, 3.61, 6.59], [-6.24, -3.61, 6.59], [-6.27, -3.62, 9.92], [-1.26, 3.6, 9.92], [-1.25, 3.61, 13.28], [-6.26, -3.61, 13.28], [-6.26, -3.61, 16.52], [-1.25, 3.61, 16.52], [-1.19, 3.62, 19.86], [-6.19, -3.6, 19.86], [-6.07, -3.57, 23.16], [-1.07, 3.65, 23.23], [-2.49, 5.78, 6.59], [-7.49, -1.44, 6.59], [-7.52, -1.45, 9.92], [-2.51, 5.77, 9.92], [-2.5, 5.78, 13.28], [-7.51, -1.44, 13.28], [-7.51, -1.44, 16.52], [-2.5, 5.78, 16.52], [-2.44, 5.8, 19.86], [-7.44, -1.43, 19.86], [-7.33, -1.4, 23.23], [-2.33, 5.82, 23.25], [-1.23, -0.72, 6.59], [-2.49, 7.22, 6.59], [-2.51, 7.21, 9.92], [-1.26, -0.73, 9.92], [-1.25, -0.72, 13.28], [-2.5, 7.22, 13.28], [-2.5, 7.22, 16.52], [-1.25, -0.72, 16.52], [-1.19, -0.71, 19.86], [-2.44, 7.24, 19.87], [-2.33, 7.26, 23.26], [-1.07, -0.68, 23.25], [-1.24, 4.06, 51.01], [-7.15, 0.02, 50.73], [-3.28, -1.4, 49.97], [-5.19, -3.59, 50.01], [-5.35, 4.88, 49.85], [-3.64, 3.16, 49.66], [-1.2, 2.66, 49.2], [-2.96, 0.82, 49.12], [-3.35, 6.07, 49.44], [-6.4, 2.74, 49.51], [-0.61, 0.3, 49.22], [-7.68, 0.87, 48.71], [-7.18, -1.59, 48.29], [-5.21, 0.45, 48.41], [-5.6, 5.11, 47.61], [-2.7, -0.7, 47.4], [-5.93, -4.06, 47.42], [-2.53, 2.17, 47.25], [-7.09, 2.22, 46.69], [-2.76, 6.73, 46.67], [-6.59, -0.2, 46.37], [-4.9, -1.81, 45.94], [-2.46, -2.2, 45.66], [-4.43, -4.25, 45.67], [-4.72, 1.11, 45.68], [-1.58, 4.39, 45.63], [-4.49, 4.05, 45.39], [-2.82, 2.43, 45.0], [-2.27, 0.01, 44.73], [-6.62, -4.49, 44.72], [-6.94, 0.16, 44.03], [-6.63, 2.97, 43.87], [-3.5, 6.21, 43.87], [-3.83, -2.89, 43.71], [-2.21, 3.76, 43.01], [-4.14, 1.76, 43.02], [-1.69, 1.34, 42.74], [-2.52, 8.39, 42.35], [-6.34, 1.52, 42.07], [-2.03, 5.97, 42.08], [-6.06, -3.85, 42.08], [-2.93, -0.59, 42.08], [-5.85, -0.9, 41.8], [-4.18, -2.52, 41.42], [-6.14, 3.74, 41.14], [-4.23, 5.73, 41.14], [-2.05, 1.71, 40.45], [-1.74, 4.52, 40.29], [-4.87, 1.27, 40.29], [-7.69, 0.83, 40.12], [-3.58, -1.19, 39.43], [-5.5, -3.18, 39.43], [-5.55, 5.07, 39.16], [-3.89, 3.45, 38.77], [-1.45, 3.08, 38.49], [-3.4, 1.03, 38.5], [-3.67, 6.38, 38.49], [-6.8, 3.13, 38.5], [-0.96, 0.66, 38.22], [-8.05, 1.2, 37.84], [-7.51, -1.21, 37.56], [-5.6, 0.79, 37.55], [-3.42, -3.24, 36.87], [-3.1, -0.42, 36.71], [-6.23, -3.68, 36.7], [-2.8, 2.39, 36.54], [-7.44, 2.53, 35.85], [-3.12, 7.04, 35.85], [-6.92, 0.12, 35.57], [-5.25, -1.5, 35.19], [-2.81, -1.87, 34.91], [-4.76, -3.92, 34.92], [-5.04, 1.43, 34.91], [-1.91, 4.68, 34.91], [-4.83, 4.38, 34.64], [-3.16, 2.76, 34.25], [-2.62, 0.34, 33.98], [-0.71, 2.34, 33.97], [-7.28, 0.49, 33.28], [-6.97, 3.3, 33.12], [-3.85, 6.54, 33.12], [-4.17, -2.56, 32.96], [-2.55, 4.09, 32.27], [-4.48, 2.1, 32.27], [-2.03, 1.67, 31.99], [-0.36, 0.05, 31.58], [-6.67, 1.85, 31.33], [-2.39, 6.3, 31.32], [-6.38, -3.53, 31.36], [-3.28, -0.28, 31.33], [-6.2, -0.59, 31.05], [-4.52, -2.2, 30.64], [-6.49, 4.05, 30.31], [-4.59, 6.05, 30.31], [-2.32, 1.94, 29.73], [-2.16, 4.81, 29.57], [-5.17, 1.66, 29.59], [-8.0, 1.16, 29.37], [-3.93, -0.8, 28.6], [-5.89, -2.87, 28.75], [-3.41, -3.26, 28.3], [-4.26, 3.77, 27.77], [-1.88, 3.3, 27.8], [-3.66, 1.45, 27.85], [-4.1, 6.77, 27.49], [-7.16, 3.47, 27.51], [-1.3, 0.88, 27.28], [-8.26, 1.39, 27.12], [-1.73, 5.56, 26.96], [-5.87, 1.06, 27.01], [-4.26, -2.65, 26.3], [-6.67, -3.14, 26.06]], "relaxed_positions_A": [[-4.99, -2.89, 6.59], [-3.74, -3.61, 6.59], [-3.76, -3.62, 9.92], [-5.01, -2.9, 9.92], [-5.0, -2.89, 13.28], [-3.75, -3.61, 13.28], [-3.75, -3.61, 16.52], [-5.0, -2.89, 16.52], [-4.93, -2.94, 19.79], [-3.68, -3.67, 19.79], [-3.62, -3.72, 23.03], [-4.87, -3.0, 22.96], [-6.24, -0.72, 6.59], [-4.99, -1.44, 6.59], [-5.01, -1.45, 9.92], [-6.27, -0.73, 9.92], [-6.26, -0.72, 13.28], [-5.0, -1.44, 13.28], [-5.0, -1.44, 16.52], [-6.26, -0.72, 16.52], [-6.18, -0.78, 19.79], [-4.93, -1.5, 19.79], [-4.87, -1.55, 23.03], [-6.12, -0.83, 23.05], [-7.49, 1.44, 6.59], [-6.24, 0.72, 6.59], [-6.27, 0.71, 9.92], [-7.52, 1.44, 9.92], [-7.51, 1.44, 13.28], [-6.26, 0.72, 13.28], [-6.26, 0.72, 16.52], [-7.51, 1.44, 16.52], [-7.43, 1.39, 19.79], [-6.18, 0.67, 19.79], [-6.12, 0.62, 23.09], [-7.37, 1.34, 23.09], [-3.74, -0.72, 6.59], [-2.49, -1.44, 6.59], [-2.51, -1.45, 9.92], [-3.76, -0.73, 9.92], [-3.75, -0.72, 13.28], [-2.5, -1.44, 13.28], [-2.5, -1.44, 16.52], [-3.75, -0.72, 16.52], [-3.68, -0.77, 19.79], [-2.43, -1.5, 19.79], [-2.37, -1.55, 23.09], [-3.62, -0.83, 23.09], [-4.99, 1.44, 6.59], [-3.74, 0.72, 6.59], [-3.76, 0.71, 9.92], [-5.01, 1.44, 9.92], [-5.0, 1.44, 13.28], [-3.75, 0.72, 13.28], [-3.75, 0.72, 16.52], [-5.0, 1.44, 16.52], [-4.93, 1.39, 19.8], [-3.68, 0.67, 19.79], [-3.62, 0.62, 23.11], [-4.87, 1.34, 23.12], [-6.24, 3.61, 6.59], [-4.99, 2.89, 6.59], [-5.01, 2.88, 9.92], [-6.27, 3.6, 9.92], [-6.26, 3.61, 13.28], [-5.0, 2.89, 13.28], [-5.0, 2.89, 16.52], [-6.26, 3.61, 16.52], [-6.18, 3.56, 19.79], [-4.93, 2.84, 19.79], [-4.87, 2.78, 23.11], [-6.12, 3.5, 23.08], [-2.49, 1.44, 6.59], [-1.23, 0.72, 6.59], [-1.26, 0.71, 9.92], [-2.51, 1.44, 9.92], [-2.5, 1.44, 13.28], [-1.25, 0.72, 13.28], [-1.25, 0.72, 16.52], [-2.5, 1.44, 16.52], [-2.43, 1.39, 19.8], [-1.18, 0.67, 19.79], [-1.12, 0.61, 23.08], [-2.37, 1.34, 23.11], [-3.74, 3.61, 6.59], [-2.49, 2.89, 6.59], [-2.51, 2.88, 9.92], [-3.76, 3.6, 9.92], [-3.75, 3.61, 13.28], [-2.5, 2.89, 13.28], [-2.5, 2.89, 16.52], [-3.75, 3.61, 16.52], [-3.68, 3.56, 19.8], [-2.43, 2.84, 19.79], [-2.37, 2.78, 23.1], [-3.62, 3.5, 23.12], [-4.99, 5.78, 6.59], [-3.74, 5.06, 6.59], [-3.76, 5.05, 9.92], [-5.01, 5.77, 9.92], [-5.0, 5.78, 13.28], [-3.75, 5.06, 13.28], [-3.75, 5.06, 16.52], [-5.0, 5.78, 16.52], [-4.93, 5.72, 19.79], [-3.68, 5.0, 19.79], [-3.62, 4.95, 23.11], [-4.87, 5.67, 23.09], [-6.24, -5.06, 6.59], [-7.49, 2.89, 6.59], [-7.52, 2.88, 9.92], [-6.27, -5.07, 9.92], [-6.26, -5.06, 13.28], [-7.51, 2.89, 13.28], [-7.51, 2.89, 16.52], [-6.26, -5.06, 16.52], [-6.18, -5.11, 19.79], [-7.43, 2.84, 19.79], [-7.37, 2.78, 23.07], [-6.12, -5.16, 23.03], [-1.23, 3.61, 6.59], [-6.24, -3.61, 6.59], [-6.27, -3.62, 9.92], [-1.26, 3.6, 9.92], [-1.25, 3.61, 13.28], [-6.26, -3.61, 13.28], [-6.26, -3.61, 16.52], [-1.25, 3.61, 16.52], [-1.18, 3.56, 19.79], [-6.18, -3.66, 19.79], [-6.12, -3.72, 23.01], [-1.12, 3.51, 23.08], [-2.49, 5.78, 6.59], [-7.49, -1.44, 6.59], [-7.52, -1.45, 9.92], [-2.51, 5.77, 9.92], [-2.5, 5.78, 13.28], [-7.51, -1.44, 13.28], [-7.51, -1.44, 16.52], [-2.5, 5.78, 16.52], [-2.43, 5.73, 19.8], [-7.43, -1.5, 19.79], [-7.37, -1.54, 23.07], [-2.37, 5.67, 23.1], [-1.23, -0.72, 6.59], [-2.49, 7.22, 6.59], [-2.51, 7.21, 9.92], [-1.26, -0.73, 9.92], [-1.25, -0.72, 13.28], [-2.5, 7.22, 13.28], [-2.5, 7.22, 16.52], [-1.25, -0.72, 16.52], [-1.18, -0.78, 19.79], [-2.43, 7.17, 19.79], [-2.37, 7.12, 23.1], [-1.12, -0.83, 23.09], [-1.32, 4.13, 50.87], [-7.23, 0.09, 50.59], [-3.36, -1.33, 49.83], [-5.27, -3.52, 49.87], [-5.43, 4.95, 49.71], [-3.72, 3.24, 49.52], [-1.28, 2.74, 49.06], [-3.04, 0.89, 48.99], [-3.43, 6.14, 49.31], [-6.48, 2.82, 49.38], [-0.69, 0.38, 49.08], [-7.76, 0.94, 48.58], [-7.26, -1.52, 48.15], [-5.29, 0.53, 48.27], [-5.68, 5.18, 47.47], [-2.78, -0.62, 47.26], [-6.01, -3.99, 47.29], [-2.61, 2.24, 47.12], [-7.17, 2.29, 46.55], [-2.84, 6.8, 46.54], [-6.67, -0.13, 46.23], [-4.98, -1.74, 45.8], [-2.54, -2.13, 45.52], [-4.51, -4.18, 45.53], [-4.8, 1.18, 45.54], [-1.66, 4.46, 45.5], [-4.56, 4.12, 45.25], [-2.9, 2.5, 44.87], [-2.35, 0.09, 44.59], [-6.7, -4.42, 44.59], [-7.02, 0.23, 43.9], [-6.71, 3.04, 43.74], [-3.58, 6.29, 43.74], [-3.91, -2.82, 43.57], [-2.29, 3.83, 42.88], [-4.22, 1.84, 42.88], [-1.77, 1.42, 42.6], [-2.6, 8.46, 42.22], [-6.42, 1.59, 41.94], [-2.11, 6.04, 41.95], [-6.14, -3.77, 41.94], [-3.01, -0.52, 41.94], [-5.93, -0.83, 41.67], [-4.26, -2.45, 41.28], [-6.22, 3.81, 41.01], [-4.31, 5.8, 41.0], [-2.13, 1.78, 40.32], [-1.82, 4.59, 40.16], [-4.95, 1.34, 40.15], [-7.77, 0.9, 39.99], [-3.66, -1.12, 39.3], [-5.58, -3.11, 39.3], [-5.63, 5.14, 39.02], [-3.97, 3.52, 38.63], [-1.53, 3.15, 38.36], [-3.48, 1.1, 38.37], [-3.75, 6.45, 38.36], [-6.88, 3.2, 38.36], [-1.04, 0.73, 38.09], [-8.13, 1.27, 37.7], [-7.59, -1.14, 37.43], [-5.68, 0.86, 37.42], [-3.5, -3.17, 36.73], [-3.18, -0.35, 36.57], [-6.31, -3.61, 36.57], [-2.88, 2.46, 36.41], [-7.52, 2.6, 35.71], [-3.2, 7.11, 35.72], [-7.0, 0.19, 35.44], [-5.33, -1.43, 35.05], [-2.89, -1.8, 34.77], [-4.84, -3.85, 34.78], [-5.12, 1.5, 34.78], [-1.99, 4.76, 34.78], [-4.91, 4.45, 34.5], [-3.24, 2.83, 34.12], [-2.7, 0.42, 33.84], [-0.79, 2.41, 33.84], [-7.36, 0.56, 33.15], [-7.05, 3.37, 32.99], [-3.93, 6.62, 32.99], [-4.25, -2.49, 32.82], [-2.63, 4.16, 32.13], [-4.56, 2.17, 32.13], [-2.11, 1.75, 31.86], [-0.43, 0.12, 31.45], [-6.75, 1.94, 31.19], [-2.48, 6.37, 31.19], [-6.45, -3.44, 31.23], [-3.38, -0.2, 31.2], [-6.3, -0.49, 30.88], [-4.61, -2.11, 30.48], [-6.61, 4.14, 30.13], [-4.68, 6.17, 30.15], [-2.39, 2.04, 29.62], [-2.28, 4.92, 29.4], [-5.24, 1.79, 29.45], [-8.05, 1.22, 29.23], [-4.0, -0.67, 28.43], [-6.01, -2.77, 28.61], [-3.51, -3.1, 28.15], [-4.43, 3.92, 27.61], [-2.08, 3.36, 27.66], [-3.7, 1.63, 27.72], [-4.16, 6.85, 27.3], [-7.34, 3.58, 27.3], [-1.37, 0.91, 27.07], [-8.31, 1.42, 26.97], [-1.79, 5.61, 26.77], [-5.91, 1.19, 26.88], [-4.47, -2.46, 26.17], [-6.77, -3.27, 25.95]], "largest_force_eV_per_A": 0.105}, "notes_on_the_results": {"warnings": ["Alone, the slab of FeGa₃ has states deep in its gap, as a face that isn't fully reconstructed does. Its bare levels, the dipole and the work may therefore be far from a real surface's, and so may the line-up where the crystals hardly bond.", "The joined cell has next to no gap in r²SCAN, so the offsets depend on how the states there are filled."]}, "run_times": ["structure search with the learned potential PET-MAD and D3 (268 atoms): 1,294 s on 16 vCPUs (AMD EPYC).", "r²SCAN+rVV10 potentials and edges of a bulk crystal in our DFT code, 2 runs (4 to 16 atoms): 3 to 7 s each on 16 vCPUs (AMD EPYC).", "HSE06 band edges of a bulk crystal in our DFT code (4 atoms): 4 s on 16 vCPUs (AMD EPYC).", "HSE06 band edges of a bulk crystal in our DFT code (16 atoms): 9 s on 60 vCPUs (AMD EPYC).", "r²SCAN+rVV10 relaxation of a slab in our DFT code, 5 runs (112 to 268 atoms): 39 to 3,090 s each on 16 vCPUs (Intel Xeon).", "r²SCAN+rVV10 single point of a slab in our DFT code, 2 runs (268 atoms): 375 to 399 s each on 60 vCPUs (Intel Xeon).", "r²SCAN+rVV10 single point of a slab in our DFT code, 3 runs (112 to 156 atoms): 112 to 244 s each on 16 vCPUs (AMD EPYC, Intel Xeon)."]}